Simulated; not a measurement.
{"series": "Adsorption of RuCp2 on metals with adsorbed O", "what_changes": "the metal, with its usual cover of O", "about": "These values are gathered from the members' own records, and the series may have further members that aren't given here. A pair of members is compared in the methods that have both. The methods disagree on it if two put it in opposite orders, each by more than any stated margin, and it's otherwise too close to tell if one is within that margin. Signs are counted likewise. A percentage is null where the mean size is within the margin. Agreement between methods doesn't show that they're right.", "quantities": [{"quantity": "adsorption energy, in eV", "methods_and_checks": ["Plane-wave PAW DFT, with one adsorbate in a periodic slab's cell. A learned potential proposed the poses, r²SCAN+rVV10 relaxed the best, and the other functionals took its lowest structure, which they relaxed again on metals and left as it was elsewhere, so another form may be lower in them. Each value is for the lowest structure found in which the adsorbate stays whole, counted from the clean slab and the free adsorbate, and is negative for binding. A member that reacted in every start, or in effect in its lowest structure, is missing. Reactions weren't searched for and no barrier was calculated, so a member with no remark on a lower product may be only metastable too. Members can also differ in their cell, as each one's coverage shows, and unlike surfaces in their slab's thickness and in how fully they're ended."], "members": [{"member": "Mo(110), with half a layer of O in threefold hollows (2×1)", "note": "0.9 per nm²; no bond to the surface; its class is unchecked against measurements", "r²SCAN+rVV10": -0.82, "rev-vdW-DF2": -0.65, "vdW-DF2": -0.58}, {"member": "Ru(0001), with a quarter layer of O in hcp hollows (2×2)", "note": "1.0 per nm²; C bonded to the surface's Ru at 2.37 Å; its class is unchecked against measurements", "r²SCAN+rVV10": -1.08, "rev-vdW-DF2": -0.86, "vdW-DF2": -0.6}, {"member": "W(110), with half a layer of O in threefold hollows (2×1)", "note": "0.9 per nm²; no bond to the surface; its class is unchecked against measurements", "r²SCAN+rVV10": -0.76, "rev-vdW-DF2": -0.6, "vdW-DF2": -0.55}, {"member": "Ir(111), with a quarter layer of O in fcc hollows (2×2)", "note": "1.0 per nm²; C bonded to the surface's Ir at 2.10 Å, with 1 C–H bond much stretched; its class is unchecked against measurements; its own record has a doubt", "r²SCAN+rVV10": -1.25, "rev-vdW-DF2": -0.96, "vdW-DF2": -0.69}, {"member": "Pt(111), with a quarter layer of O in fcc hollows (2×2)", "note": "0.9 per nm²; C bonded to the surface's Pt at 2.07 Å, with 3 Ru–C bonds much stretched, with 2 Pt–O bonds of the slab opened; its class is unchecked against measurements; its own record has a doubt", "r²SCAN+rVV10": -1.67, "rev-vdW-DF2": -1.35, "vdW-DF2": -0.43}], "agreement": {"margin": 0.05, "all methods": {"on_each_member's_sign": {"agree": 5, "disagree": 0}, "on_each_pair's_order": {"agree": 3, "disagree": 4, "too_close_to_tell": 3}}, "rev-vdW-DF2 against r²SCAN+rVV10": {"on_each_member's_sign": {"agree": 5, "disagree": 0}, "on_each_pair's_order": {"agree": 9, "disagree": 0, "too_close_to_tell": 1}, "mean_difference": 0.232, "mean_absolute_difference_as_percent_of_the_mean_size": 20.8, "mean_absolute_difference_in_changes_between_members_as_percent_of_their_mean_size": 19.6}, "vdW-DF2 against r²SCAN+rVV10": {"on_each_member's_sign": {"agree": 5, "disagree": 0}, "on_each_pair's_order": {"agree": 3, "disagree": 4, "too_close_to_tell": 3}, "mean_difference": 0.546, "mean_absolute_difference_as_percent_of_the_mean_size": 48.9, "mean_absolute_difference_in_changes_between_members_as_percent_of_their_mean_size": 105.8}}}]}